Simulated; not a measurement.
{"property": "how strain changes a point defect's energies", "host": "α-Al2O3", "formula": "Al2O3", "defect": "Ag on a site of Al", "symbol": "Ag_Al", "method": "Plane-wave PAW DFT, in a supercell of 190 sites with one k-point away from Γ, Gaussian smearing of 0.01 eV and no symmetry, at 0 K and without vibrations, dispersion or spin–orbit coupling. Each charge starts from its own lowest site, structure and spin, which a search of many sites, rebonded shapes and random moves had found in r²SCAN and HSE06, without strain. HSE06 relaxed the atoms to 0.005 eV/Å without strain, and to 0.01 at each strain of the series. DD-r²SCAN and r²SCAN each moved the atoms again, without strain. Each method has its own lattice and elastic constants, and its cutoff's middle is 510 eV in HSE06, 570 eV in DD-r²SCAN and 570 eV in r²SCAN. DD-r²SCAN is a dielectric-dependent global hybrid on r²SCAN, whose 32.2% of exact exchange is the inverse of r²SCAN's optical permittivity. G₀W₀ gives only the slope of the host's gap, on r²SCAN's orbitals and lattice and among 4×4×4 k-points. Each relaxed cell was searched for lower electronic states, with an open shell's net spin held. A strained one starts from the unstrained structure and magnetic order, so another form may come lower under strain. Dipoles come from the stress less the perfect supercell's, averaged over the defect's own symmetry. Charged formation energies have Kumagai and Oba's correction, with r²SCAN's static permittivity and its slope in the strain. Their dipoles take the band edge's own slope, in place of the program's estimated offset.", "known_error": "Against measurements, and as a share of their mean size, HSE06 missed the volumes of 12 dopants in Si, Ge, GaAs and diamond by 20% on average, the pressure shifts of 16 levels in Si, Ge, GaAs and InP by 19%, and the traceless dipoles of 6 defects in Si and diamond by 26%, with every clear sign right. Most of those levels' shifts are largely the band's own. No other host was checked, and so no oxide or nitride.", "definitions": "Strain and stress are positive in tension. The conventional cell's a lies along x and its b in the plane of x and y, and tensors are listed as xx, yy, zz, yz, xz and xy. The elastic dipole is minus the formation energy's slope in the strain, with the atoms' chemical potentials fixed. The relaxation volume is that energy's slope in the pressure, where 1 Å³ is 6.24 meV/GPa. It's the crystal's change of volume at a fixed number of sites. An atom's listed neighbours are only its nearest, and may leave out bonds that are over about a tenth longer. A charged defect's values depend on where its electrons go, and have the Fermi level tied to the valence band's top unless they name the conduction band. Where a strain splits either edge, dipoles and slopes take its mean, while the series takes the highest valence state and the lowest conduction one. Under biaxial strain the crystal is a film on the named plane with a free face, and under uniaxial stress a bar along the named direction with free sides, both by linear elasticity. Slopes are for the printed orientation under each equivalent plane or direction. The series takes at each sign the one that lowers the energy most, as if the defect could turn. Each charge is oriented and turned by itself, so the difference of two charges' printed slopes needn't be a level's. The values hold only for the printed form and its copies under the host's symmetry. Any form on an unlike site or along an unlike bond wasn't strained, though it can lie close in energy and have slopes of the other sign.", "notes": ["By the search it can also take the charge +1 and +2, at which it wasn't strained.", "All the methods share a supercell and k-point that needn't have the host's symmetry. Where an unpaired electron has nearly equal orbitals to choose from, that can pick one or turn the dipole."], "host_crystal": {"space_group": "R-3c", "a_b_c_Å": {"HSE06": [4.753, 4.753, 12.98], "DD-r²SCAN": [4.719, 4.719, 12.89], "r²SCAN": [4.759, 4.759, 12.996]}, "volume_per_atom_Å3": {"HSE06": 8.46, "DD-r²SCAN": 8.29, "r²SCAN": 8.5}, "bulk_modulus_GPa": {"HSE06": 258, "DD-r²SCAN": 277, "r²SCAN": 255}, "elastic_constants_in_HSE06_GPa": {"C11": 500, "C12": 166, "C13": 121, "C14": 21, "C24": -21, "C33": 503, "C44": 150, "C56": 21, "C66": 167}, "band_gap_eV": {"HSE06": 8.17, "DD-r²SCAN": 10.51, "r²SCAN": 7.15}, "gap_under_pressure_meV_per_GPa": {"HSE06": 51.3, "DD-r²SCAN": 50.2, "r²SCAN": 49.6, "G₀W₀": 56.8}, "dipole_to_add_per_unit_charge_for_the_conduction_band_in_HSE06_eV": [17.6, 17.6, 5.3, 0.0, 0.0, 0.0]}, "states": [{"charge": 0, "net_spin_μB": 2, "structure_in_HSE06": {"point_group_within_0.04_Å": "3", "in_words": "One Ag has 6 O at 2.04 to 2.12 Å and 4 Al at 2.72 to 2.83 Å, and lies on a site of Al, which in the perfect crystal has 6 neighbours at a mean 1.91 Å. The largest moments, in μB, are 0.84 on Ag, 0.17 on O, 0.17 on O and 0.17 on O.", "nearest_atoms_Å": ["Ag 0.00 0.00 0.00", "O -0.82 1.66 0.85", "O 1.85 -0.12 0.85", "O -1.03 -1.54 0.85", "O 0.81 -1.31 -1.46", "O -1.54 -0.05 -1.46", "O 0.73 1.36 -1.46", "Al 0.00 0.00 -2.72", "Al -0.01 2.79 -0.52", "Al 2.42 -1.39 -0.52", "Al -2.41 -1.40 -0.52"]}, "Bader_charges_and_volumes_in_HSE06": "Ag +1.28 e and 11.3 Å³; the perfect host's Al +2.59 e and 3.1 Å³; the perfect host's O -1.72 e and 12.0 Å³", "elastic_dipole_eV": {"HSE06": [15.3, 15.3, 13.4, 0.0, 0.0, 0.0], "DD-r²SCAN": [15.9, 15.9, 13.8, 0.0, 0.0, 0.0], "r²SCAN": [15.9, 15.9, 13.7, 0.0, 0.0, 0.0]}, "relaxation_volume_Å3": {"HSE06": 9.1, "DD-r²SCAN": 8.8, "r²SCAN": 9.5}, "slopes_of_the_formation_energy": {"meV_per_%_of_biaxial_strain": {"(0 0 1)": {"HSE06": -242, "DD-r²SCAN": -251, "r²SCAN": -252}}, "meV_per_%_of_strain_under_uniaxial_stress": {"[1 0 0], [0 1 0], [1 1 0]": {"HSE06": -85, "DD-r²SCAN": -89, "r²SCAN": -89}}}}, {"charge": -1, "net_spin_μB": 1, "structure_in_HSE06": {"point_group_within_0.04_Å": "1", "in_words": "One Ag has 6 O at 2.03 to 2.33 Å and 4 Al at 2.76 to 2.82 Å, and lies 0.16 Å from a site of Al, which in the perfect crystal has 6 neighbours at a mean 1.91 Å. The host's other largest moves are O by 0.35 Å. The largest moments, in μB, are 0.53 on Ag, 0.12 on O, 0.11 on O and 0.10 on O.", "nearest_atoms_Å": ["Ag 0.00 0.00 0.00", "O 1.89 -0.11 0.73", "O -0.82 1.72 0.73", "O -1.12 -1.65 0.74", "O 0.81 -1.30 -1.59", "O -1.54 -0.03 -1.58", "O 0.74 1.42 -1.69", "Al 0.01 0.03 -2.76", "Al 0.01 2.74 -0.68", "Al 2.39 -1.36 -0.65", "Al -2.38 -1.38 -0.64"]}, "Bader_charges_and_volumes_in_HSE06": "Ag +1.04 e and 12.2 Å³", "elastic_dipole_eV": {"HSE06": [22.6, 23.6, 11.4, -1.8, -1.3, 2.3], "DD-r²SCAN": [23.8, 24.9, 11.8, -1.8, -1.4, 2.4], "r²SCAN": [21.2, 25.3, 11.0, -0.1, -1.8, 1.0]}, "relaxation_volume_Å3": {"HSE06": 11.8, "DD-r²SCAN": 11.5, "r²SCAN": 11.9}, "relaxation_volume_with_the_Fermi_level_at_the_conduction_band_Å3": {"HSE06": 3.5, "DD-r²SCAN": 3.5, "r²SCAN": 3.9}, "slopes_of_the_formation_energy": {"meV_per_%_of_biaxial_strain": {"(0 0 1)": {"HSE06": -407, "DD-r²SCAN": -429, "r²SCAN": -413}}, "meV_per_%_of_strain_under_uniaxial_stress": {"[1 0 0]": {"HSE06": -139, "DD-r²SCAN": -148, "r²SCAN": -119}, "[0 1 0]": {"HSE06": -117, "DD-r²SCAN": -124, "r²SCAN": -145}, "[1 1 0]": {"HSE06": -172, "DD-r²SCAN": -182, "r²SCAN": -173}}}}, {"charge": -2, "net_spin_μB": 0, "structure_in_HSE06": {"point_group_within_0.1_Å": "3", "in_words": "One Ag has 3 O at 2.08 Å and 3 Al at 2.88 Å, and lies 0.52 Å from a site of Al, which in the perfect crystal has 6 neighbours at a mean 1.91 Å. The host's other largest moves are O by 0.40 Å, O by 0.40 Å and O by 0.40 Å.", "nearest_atoms_Å": ["Ag 0.00 0.00 0.00", "O -0.91 1.83 0.36", "O -1.14 -1.70 0.36", "O 2.04 -0.13 0.36", "Al 0.00 2.69 -1.02", "Al -2.33 -1.34 -1.02", "Al 2.33 -1.34 -1.02"]}, "Bader_charges_and_volumes_in_HSE06": "Ag +0.61 e and 13.6 Å³", "elastic_dipole_eV": {"HSE06": [32.9, 32.9, 9.0, 0.0, 0.0, 0.0], "DD-r²SCAN": [34.7, 34.7, 9.4, 0.0, 0.0, 0.0], "r²SCAN": [32.7, 32.7, 8.2, 0.0, 0.0, 0.0]}, "relaxation_volume_Å3": {"HSE06": 15.2, "DD-r²SCAN": 14.9, "r²SCAN": 15.0}, "relaxation_volume_with_the_Fermi_level_at_the_conduction_band_Å3": {"HSE06": -1.3, "DD-r²SCAN": -1.2, "r²SCAN": -0.9}, "slopes_of_the_formation_energy": {"meV_per_%_of_biaxial_strain": {"(0 0 1)": {"HSE06": -615, "DD-r²SCAN": -649, "r²SCAN": -615}}, "meV_per_%_of_strain_under_uniaxial_stress": {"[1 0 0], [0 1 0], [1 1 0]": {"HSE06": -216, "DD-r²SCAN": -229, "r²SCAN": -217}}}}], "levels": [{"transition": "(0/-1)", "above_the_valence_band_eV": {"HSE06": 2.91, "DD-r²SCAN": 3.87, "r²SCAN": 2.4}, "growth_of_its_distance_from_the_valence_band_meV_per_GPa": {"HSE06": 16, "DD-r²SCAN": 17, "r²SCAN": 15}, "growth_of_its_distance_from_the_conduction_band_meV_per_GPa": {"HSE06": 35, "DD-r²SCAN": 33, "r²SCAN": 35}}, {"transition": "(-1/-2)", "above_the_valence_band_eV": {"HSE06": 3.73, "DD-r²SCAN": 4.8, "r²SCAN": 3.11}, "growth_of_its_distance_from_the_valence_band_meV_per_GPa": {"HSE06": 21, "DD-r²SCAN": 21, "r²SCAN": 20}, "growth_of_its_distance_from_the_conduction_band_meV_per_GPa": {"HSE06": 30, "DD-r²SCAN": 29, "r²SCAN": 30}}], "agreement_of_the_methods": "Each of the defect's volumes and slopes has 3 methods. Of the 17 that aren't close to zero, they agree on every sign, and their range is a median 6% of the largest size. They agree on the order of the charges' volumes.", "series_in_HSE06": {"hydrostatic_pressure": {"volume_change_%": [-1.5, 0.0, 1.5], "pressure_GPa": [3.99, 0.0, -3.74], "band_gap_eV": [8.369, 8.17, 7.973], "charge_0": {"change_in_formation_energy_meV": [223, 0, -216], "mean_distance_from_Ag_to_its_6_nearest_O_Å": [2.07, 2.08, 2.09]}, "charge_-1": {"change_in_formation_energy_meV": [286, 0, -280], "mean_distance_from_Ag_to_its_5_nearest_O_Å": [2.111, 2.121, 2.131]}, "charge_-2": {"change_in_formation_energy_meV": [366, 0, -361], "mean_distance_from_Ag_to_its_3_nearest_O_Å": [2.067, 2.078, 2.088]}, "(0/-1)_above_the_valence_band_eV": [2.976, 2.913, 2.85], "(-1/-2)_above_the_valence_band_eV": [3.813, 3.734, 3.652]}, "biaxial_strain_on_(0 0 1)": {"strain_%": [-2.0, -1.0, 0.0, 1.0, 2.0], "stress_GPa": [-13.01, -6.29, 0.0, 5.88, 11.37], "volume_change_per_unit_strain": 1.52, "band_gap_eV": [8.594, 8.408, 8.17, 7.843, 7.519], "rise_of_the_valence_top_beyond_its_mean_slope_meV": [222, 88, 0, -2, -6], "charge_0": {"change_in_formation_energy_meV": [485, 242, 0, -241, -480], "mean_distance_from_Ag_to_its_6_nearest_O_Å": [2.059, 2.07, 2.08, 2.091, 2.102]}, "charge_-1": {"change_in_formation_energy_meV": [594, 320, 0, -403, -800], "mean_distance_from_Ag_to_its_5_nearest_O_Å": [2.097, 2.109, 2.121, 2.133, 2.145]}, "charge_-2": {"change_in_formation_energy_meV": [788, 440, 0, -606, -1201], "mean_distance_from_Ag_to_its_3_nearest_O_Å": [2.053, 2.065, 2.078, 2.091, 2.105]}, "(0/-1)_above_the_valence_band_eV": [3.022, 2.991, 2.913, 2.751, 2.593], "(-1/-2)_above_the_valence_band_eV": [3.928, 3.853, 3.734, 3.531, 3.333]}, "uniaxial_stress_along_[1 0 0]_unless_another_is_named": {"strain_%": [-1.0, 0.0, 1.0], "stress_GPa": [-4.3, 0.0, 4.23], "volume_change_per_unit_strain": 0.53, "band_gap_eV": [8.242, 8.17, 8.053], "rise_of_the_valence_top_beyond_its_mean_slope_meV": [40, 0, 0], "charge_0": {"change_in_formation_energy_meV": [85, 0, -84], "mean_distance_from_Ag_to_its_6_nearest_O_Å": [2.076, 2.08, 2.084]}, "charge_-1": {"direction": ["[0 1 0]", null, "[1 1 0]"], "change_in_formation_energy_meV": [72, 0, -174], "mean_distance_from_Ag_to_its_5_nearest_O_Å": [2.116, 2.121, 2.125]}, "charge_-2": {"change_in_formation_energy_meV": [132, 0, -217], "mean_distance_from_Ag_to_its_3_nearest_O_Å": [2.073, 2.078, 2.082]}, "(0/-1)_above_the_valence_band_eV": [2.9, 2.913, 2.824], "(-1/-2)_above_the_valence_band_eV": [3.793, 3.734, 3.69]}}, "run_times": ["HSE06 relaxation and search for lower states of the perfect supercell, in the DFT code (190 atoms): 35 s on one H200.", "HSE06 relaxation and search for lower states, in the DFT code, 3 runs (190 atoms): 25 to 42 s each on one H100.", "HSE06 relaxations and searches for lower states under strain of the perfect supercell, in the DFT code (190 atoms): 43 s on one H100.", "HSE06 relaxations and searches for lower states under strain of the perfect supercell, in the DFT code, 4 runs (190 atoms): 38 to 74 s each on one H200.", "HSE06 relaxations and searches for lower states under strain, in the DFT code, 3 runs (190 atoms): 144 to 193 s each on one H100.", "DD-r²SCAN relaxation and search for lower states of the perfect supercell, in the DFT code (190 atoms): 36 s on one H200.", "DD-r²SCAN relaxation and search for lower states, in the DFT code, 3 runs (190 atoms): 35 to 62 s each on one H100.", "r²SCAN relaxation and search for lower states of the perfect supercell, in the DFT code (190 atoms): 118 s on 8 vCPUs (AMD EPYC).", "r²SCAN relaxation and search for lower states, in the DFT code, 3 runs (190 atoms): 121 to 541 s each on 8 vCPUs (AMD EPYC, Intel Xeon)."]}